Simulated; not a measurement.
{"material": "amorphous Si₇₄Ta₁₉Al₇ oxynitride with 35% N", "family": "silicate, aluminate and oxynitride glasses", "design": {"Al": 7, "Mg": 0, "Sr": 0, "La": 0, "Y": 0, "Sc": 0, "Ta": 19, "Ti": 0, "nitrogen": 35}, "nominal_atomic_percent": {"Si": 26.88, "Ta": 6.9, "Al": 2.54, "O": 41.39, "N": 22.29}, "method": "One small cell of this glass, which a learned potential quenched from the melt. r²SCAN in the DFT code relaxed the atoms without spin, in a cell whose volume the potential had set, and HSE06 was run on the result. A gap lies between a cell's highest filled and lowest empty levels at Γ, so tail and defect states count. The formation energy is from the elements' crystals and O₂ and N₂ molecules, with no correction. The quench is many orders of magnitude faster than any real melt's, and the glass has no hydrogen or pores, so a deposited film may be denser or lighter. This composition may crystallise, unmix or lose nitrogen when it is really melted.", "check_against_measurements": "None of these values has been checked against measurements.", "atoms_in_the_cell": {"Al": 2, "N": 18, "O": 33, "Si": 21, "Ta": 6}, "shows_crystalline_order": false, "formation_energy_ev_per_atom": -2.153, "r2scan_gap_ev": 2.746, "hse06_gap_ev": 3.698, "relaxation": {"converged": true, "steps": 7, "energy_change_ev": -0.187, "largest_force_left_ev_per_angstrom": 0.041}, "structure_from_the_learned_potential": {"cubic_cell_side_angstrom": 10.257, "positions_angstrom": {"Al": [[8.124, 3.601, 5.006], [3.124, 1.841, 2.621]], "N": [[8.949, 5.253, 4.722], [2.622, 3.416, 1.702], [5.866, 0.458, 5.655], [6.888, 5.814, 3.128], [3.904, 4.86, 3.826], [5.112, 6.611, 5.058], [4.087, 1.772, 7.513], [2.11, 0.157, 9.435], [1.313, 4.186, 4.208], [7.46, 8.024, 5.009], [2.939, 7.993, 0.676], [10.14, 7.365, 6.131], [2.352, 6.755, 5.411], [3.632, 0.39, 1.625], [8.884, 9.918, 7.237], [5.344, 6.618, 9.737], [1.243, 2.298, 6.521], [2.059, 3.291, 8.751]], "O": [[9.388, 3.22, 8.194], [5.526, 8.845, 1.11], [1.976, 9.587, 6.529], [6.947, 1.995, 7.941], [4.64, 4.012, 8.883], [9.621, 6.644, 8.711], [6.08, 10.055, 8.271], [0.332, 3.021, 0.416], [7.174, 4.441, 9.171], [10.091, 9.853, 4.226], [3.605, 4.512, 6.585], [1.492, 1.529, 3.674], [0.664, 5.017, 7.091], [9.6, 1.182, 2.156], [4.603, 6.658, 2.116], [1.25, 9.777, 1.874], [4.173, 8.427, 6.696], [9.489, 2.525, 4.812], [7.469, 4.07, 6.555], [1.685, 6.061, 2.545], [5.721, 4.366, 0.917], [6.779, 2.764, 4.276], [8.596, 1.348, 10.008], [8.446, 8.721, 9.851], [6.157, 0.628, 2.843], [4.714, 9.006, 3.659], [1.852, 7.336, 7.92], [8.35, 6.285, 0.694], [1.764, 5.393, 0.1], [4.235, 1.944, 3.941], [8.37, 3.339, 1.599], [0.343, 7.539, 0.702], [9.501, 7.241, 3.468]], "Si": [[5.171, 5.969, 3.451], [5.006, 9.879, 2.256], [2.479, 9.716, 0.725], [0.822, 2.659, 4.853], [3.686, 5.637, 5.376], [0.458, 0.375, 2.964], [2.468, 4.562, 2.974], [5.667, 1.059, 7.264], [8.076, 6.606, 4.13], [5.623, 5.019, 9.617], [0.444, 6.587, 7.536], [4.645, 7.493, 0.703], [0.667, 3.473, 7.652], [1.746, 6.783, 0.984], [5.779, 1.519, 4.218], [9.326, 2.178, 0.94], [1.785, 3.741, 0.219], [9.258, 7.347, 10.115], [7.767, 3.464, 7.976], [3.592, 3.445, 7.835], [2.573, 8.025, 6.596]], "Ta": [[9.178, 8.923, 5.622], [7.394, 4.905, 1.473], [7.928, 10.232, 8.815], [5.509, 8.591, 5.294], [0.46, 6.066, 4.515], [2.277, 0.836, 7.716]]}}, "structure_relaxed_by_dft": {"cubic_cell_side_angstrom": 10.257, "positions_angstrom": {"Al": [[8.119, 3.591, 5.016], [3.141, 1.851, 2.621]], "N": [[8.98, 5.232, 4.742], [2.643, 3.431, 1.699], [5.865, 0.464, 5.63], [6.898, 5.789, 3.148], [3.893, 4.858, 3.835], [5.097, 6.612, 5.058], [4.101, 1.747, 7.517], [2.139, 0.148, 9.431], [1.298, 4.212, 4.211], [7.482, 7.996, 5.03], [2.94, 7.987, 0.677], [10.141, 7.377, 6.103], [2.351, 6.756, 5.444], [3.637, 0.373, 1.651], [8.867, 9.901, 7.236], [5.344, 6.585, 9.766], [1.257, 2.334, 6.509], [2.059, 3.24, 8.752]], "O": [[9.382, 3.235, 8.171], [5.533, 8.847, 1.104], [2.064, 9.609, 6.558], [6.985, 1.953, 7.932], [4.606, 3.985, 8.903], [9.594, 6.69, 8.679], [6.094, 10.023, 8.241], [0.355, 2.981, 0.417], [7.146, 4.42, 9.158], [10.062, 9.87, 4.224], [3.605, 4.491, 6.587], [1.473, 1.546, 3.666], [0.67, 5.041, 7.132], [9.548, 1.216, 2.182], [4.618, 6.668, 2.136], [1.211, 9.822, 1.843], [4.208, 8.376, 6.719], [9.481, 2.51, 4.83], [7.43, 4.062, 6.552], [1.706, 6.063, 2.511], [5.725, 4.322, 0.93], [6.776, 2.786, 4.253], [8.59, 1.34, 10.018], [8.416, 8.738, 9.856], [6.165, 0.644, 2.83], [4.77, 8.988, 3.668], [1.839, 7.38, 7.949], [8.353, 6.292, 0.674], [1.75, 5.38, 0.073], [4.236, 1.962, 3.947], [8.388, 3.389, 1.572], [0.335, 7.534, 0.685], [9.491, 7.256, 3.47]], "Si": [[5.168, 5.96, 3.459], [5.034, 9.883, 2.254], [2.478, 9.718, 0.739], [0.808, 2.674, 4.848], [3.671, 5.626, 5.384], [0.424, 0.4, 2.964], [2.46, 4.571, 2.972], [5.681, 1.045, 7.238], [8.094, 6.575, 4.149], [5.603, 4.988, 9.625], [0.457, 6.615, 7.532], [4.659, 7.49, 0.713], [0.668, 3.479, 7.652], [1.741, 6.778, 0.953], [5.78, 1.534, 4.2], [9.309, 2.193, 0.937], [1.796, 3.728, 0.22], [9.235, 7.359, 10.099], [7.758, 3.463, 7.961], [3.595, 3.417, 7.817], [2.6, 8.023, 6.625]], "Ta": [[9.144, 8.928, 5.619], [7.373, 4.93, 1.466], [7.915, 10.243, 8.804], [5.513, 8.569, 5.31], [0.465, 6.101, 4.51], [2.282, 0.863, 7.731]]}}, "run_times": ["a learned potential's quench at 7 K/ps in LAMMPS, 4 melts to a run, 4 runs (397 to 402 atoms): 4,023 to 4,203 s each on 4 vCPUs (AMD EPYC).", "a learned potential's quench of 6 small cells in LAMMPS (80 atoms): 396 s on 4 vCPUs (AMD EPYC).", "r²SCAN relaxation, 6 runs (77 to 80 atoms): 32 to 73 s each on 16 vCPUs (Intel Xeon).", "r²SCAN single point, 6 runs (77 to 80 atoms): 6 to 13 s each on 16 vCPUs (AMD EPYC, Intel Xeon).", "HSE06 single point, 6 runs (77 to 80 atoms): 14 to 45 s each on 16 vCPUs (AMD EPYC, Intel Xeon)."]}